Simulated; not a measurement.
{"formula": "Mn3Rh4Sb", "space_group": "I4/mmm", "property": "magnetocrystalline anisotropy and orbital moments", "method": {"name": "r²SCAN with spin–orbit coupling, in the projected form, by second variation, summed by tetrahedra", "program": "dft", "known_error": "On 20 ferromagnetic metals in our tests, given their measured structures and orders, it had the measured easy direction for 16 and the anisotropy constant within a factor of two for 10, but another order can reverse its sign. r²SCAN has no unique form for spins that can tilt. On 60 random magnets with small cells, in the DFT code but with smearing, older PAW data and coarser k-meshes, the spin–orbit part in its multicollinear form, which we trust less, differed from the projected form's by a median of 21%, and had the other sign for 6. In the projected form, second variation came within 10% of self-consistent runs for 56 of the 58 of those that had both."}, "notes": ["These values belong to the calculated collinear order, which may well not be the real one, and another order would have others.", "The anisotropy field is 2K/M, the magnetic hardness is √(K/μ₀M²), and the bound on the energy product is for a coercivity as large as that field.", "The anisotropy is for 0 K, and includes the dipolar energy. We haven't tested the orbital moments against measurements.", "An element's sites are numbered as they come in the structure.", "The remaining notes are on the crystal's structure and ground state.", "r²SCAN can give a metal moments that are too large, or that the real one lacks, and can choose the wrong order.", "r²SCAN's large moments on Mn made several metals' volumes over 5% too large in our tests."], "structure": {"cell": {"a": 4.372, "c": 12.288}, "sites": [["Mn", "2a", 0, 0, 0], ["Mn", "4e", 0, 0, 0.2478], ["Rh", "8g", 0, 0.5, 0.1258], ["Sb", "2b", 0, 0, 0.5]], "relaxed_in": "r²SCAN", "starting_structure": "a guess, made by putting other elements into another crystal's structure, and relaxing or resizing it with learned potentials"}, "values": {"anisotropy_constant_MJ_per_m3": 0.17, "anisotropy_energy_meV_per_magnetic_atom": 0.043, "easy_axis": "c", "direction_is_clear_of_the_k_point_error": true, "anisotropy_field_T": 0.31, "magnetic_hardness_parameter": 0.33, "bound_on_the_energy_product_kJ_per_m3": 271, "spin_magnetisation_T": 1.4, "orbital_moments_μB": {"spins along c": {"Mn1": 0.022, "Mn2": 0.016, "Rh": 0.017}, "spins along a": {"Mn1": 0.019, "Mn2": 0.019, "Rh": 0.015}}}, "ground_state": {"method": "r²SCAN", "program": "dft", "energy_above_hull_meV_per_atom": 0, "magnetic_order": "ferromagnetic"}, "notes_on_the_results": {"notes": ["Spin–orbit coupling is added to the collinear state by second variation. In r²SCAN the spin moments within atomic spheres are Mn1 3.98, Mn2 3.97, Rh 0.55 μB. The magnetic atoms are taken to be those of Mn1 and Mn2.", "The easy axis is c. Spins at right angles to it, along a, cost 0.043 meV per magnetic atom more, so K = 0.174 MJ/m³, to within about 0.027 from the k-points and how they are summed.", "In meV per magnetic atom, the energy along a less that along c is made of +0.042 from spin–orbit coupling in second variation with smearing, +0.005 from removing the smearing and −0.004 from the dipolar fields between the atoms (without a sample's shape). Half the change in each element's spin–orbit energy is Mn +0.009, Rh +0.055, Sb −0.019. That splits what two elements cause together equally between them, and would add up to the first part if second order were exact.", "Orbital moments are means over a site's atoms, projected on orthogonalised (Löwdin) atomic orbitals, in second variation, and positive where parallel to the atom's spin.", "The dipolar part is summed over the spin density of the run without spin–orbit coupling. It leaves out each atom's field on itself, taking an atom to be all the points that lie nearest to it.", "In its projected form, r²SCAN sees the spin density only along the direction that is being tested, so a tilt of the spins away from that direction has no exchange field.", "The finest k-mesh has 3,456 points. The directions' energies are summed on it by tetrahedra, which have no smearing but converge more slowly with the k-mesh. The density, the spin and orbital moments and the elements' shares have a Gaussian smearing of 0.1 eV. The PAW data and the cutoff, of 528 eV, are the defaults of the DFT code."]}, "run_times": {"this_property": ["r²SCAN single point (8 atoms, 432 k-points, spin-polarised): 15 s on 4 vCPUs (Intel Xeon).", "NumPy and SciPy, dipolar sum over the spin density: 2 s on 4 vCPUs (Intel Xeon).", "r²SCAN single point with force-theorem magnetic anisotropy, continued from the converged state (8 atoms, 432 k-points, 3,456-point k-mesh for the non-self-consistent bands, spin-polarised): 2.5 min on 4 vCPUs (Intel Xeon).", "Together these used 11 vCPU-minutes."]}}